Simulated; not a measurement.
{"series": "Adsorption of HCl on NHx-ended nitrides", "what_changes": "the nitride", "about": "These values are gathered from the members' own records, and the series may have further members that aren't given here. A pair of members is compared in the methods that have both. The methods disagree on it if two put it in opposite orders, each by more than any stated margin, and it's otherwise too close to tell if one is within that margin. Signs are counted likewise. A percentage is null where the mean size is within the margin. Agreement between methods doesn't show that they're right.", "quantities": [{"quantity": "adsorption energy, in eV", "methods_and_checks": ["Plane-wave PAW DFT, with one adsorbate in a periodic slab's cell. A learned potential proposed the poses, r²SCAN+rVV10 relaxed the best, and the other functionals took its lowest structure, which they relaxed again on metals and left as it was elsewhere, so another form may be lower in them. Each value is for the lowest structure found in which the adsorbate stays whole, counted from the clean slab and the free adsorbate, and is negative for binding. A member that reacted in every start, or in effect in its lowest structure, is missing. Reactions weren't searched for and no barrier was calculated, so a member with no remark on a lower product may be only metastable too. Members can also differ in their cell, as each one's coverage shows, and unlike surfaces in their slab's thickness and in how fully they're ended."], "members": [{"member": "AlN(0001), with NH₂ on three in four of the top Al atoms and NH₃ on the rest", "note": "1.0 per nm²; no bond to the surface; the search also met a lower product of a reaction, at -1.20 eV in r²SCAN+rVV10; its class is unchecked against measurements", "r²SCAN+rVV10": -0.16, "rev-vdW-DF2": -0.14, "RPBE-D3": -0.15, "HSE06-D3": -0.16, "ωB97M-V": -0.16}, {"member": "β-Si₃N₄(0001) with 6.0 NH₂ and 6.0 NH per nm²", "note": "0.7 per nm²; no bond to the surface; the search also met a lower product of a reaction, at -1.07 eV in r²SCAN+rVV10; its class is unchecked against measurements", "r²SCAN+rVV10": -0.14, "rev-vdW-DF2": -0.13, "RPBE-D3": -0.15, "HSE06-D3": -0.16, "ωB97M-V": -0.14}, {"member": "TiN(111), with a full layer of NH in the places of the next N", "note": "1.1 per nm²; no bond to the surface; the search also met a lower product of a reaction, at -0.75 eV in r²SCAN+rVV10; its class is unchecked against measurements; its own record has a doubt. ", "r²SCAN+rVV10": -0.15, "rev-vdW-DF2": -0.14, "vdW-DF2": -0.16}, {"member": "GaN(0001), with NH₂ on three in four of the top Ga atoms and NH₃ on the rest", "note": "1.0 per nm²; no bond to the surface; the search also met a lower product of a reaction, at -1.18 eV in r²SCAN+rVV10; its class is unchecked against measurements", "r²SCAN+rVV10": -0.16, "rev-vdW-DF2": -0.13, "RPBE-D3": -0.14, "HSE06-D3": -0.16, "ωB97M-V": -0.16}, {"member": "θ-TaN(0001), with a full layer of NH in the places of the next N", "note": "1.1 per nm²; hydrogen-bonded; the search also met a lower product of a reaction, at -0.56 eV in r²SCAN+rVV10; its class is unchecked against measurements; its own record has a doubt", "r²SCAN+rVV10": -0.4, "rev-vdW-DF2": -0.34, "vdW-DF2": -0.27}], "agreement": {"margin": 0.05, "all methods": {"on_each_member's_sign": {"agree": 5, "disagree": 0}, "on_each_pair's_order": {"agree": 4, "disagree": 0, "too_close_to_tell": 6}}, "rev-vdW-DF2 against r²SCAN+rVV10": {"on_each_member's_sign": {"agree": 5, "disagree": 0}, "on_each_pair's_order": {"agree": 4, "disagree": 0, "too_close_to_tell": 6}, "mean_difference": 0.026, "mean_absolute_difference_as_percent_of_the_mean_size": 12.9, "mean_absolute_difference_in_changes_between_members_as_percent_of_their_mean_size": 22.6}, "RPBE-D3 against r²SCAN+rVV10": {"on_each_member's_sign": {"agree": 3, "disagree": 0}, "on_each_pair's_order": {"agree": 0, "disagree": 0, "too_close_to_tell": 3}, "mean_difference": 0.00667, "mean_absolute_difference_as_percent_of_the_mean_size": 8.7, "mean_absolute_difference_in_changes_between_members_as_percent_of_their_mean_size": null}, "HSE06-D3 against r²SCAN+rVV10": {"on_each_member's_sign": {"agree": 3, "disagree": 0}, "on_each_pair's_order": {"agree": 0, "disagree": 0, "too_close_to_tell": 3}, "mean_difference": -0.00667, "mean_absolute_difference_as_percent_of_the_mean_size": 4.3, "mean_absolute_difference_in_changes_between_members_as_percent_of_their_mean_size": null}, "ωB97M-V against r²SCAN+rVV10": {"on_each_member's_sign": {"agree": 3, "disagree": 0}, "on_each_pair's_order": {"agree": 0, "disagree": 0, "too_close_to_tell": 3}, "mean_difference": 0.0, "mean_absolute_difference_as_percent_of_the_mean_size": 0.0, "mean_absolute_difference_in_changes_between_members_as_percent_of_their_mean_size": null}, "vdW-DF2 against r²SCAN+rVV10": {"on_each_member's_sign": {"agree": 2, "disagree": 0}, "on_each_pair's_order": {"agree": 1, "disagree": 0}, "mean_difference": 0.06, "mean_absolute_difference_as_percent_of_the_mean_size": 25.5, "mean_absolute_difference_in_changes_between_members_as_percent_of_their_mean_size": 56.0}}}]}